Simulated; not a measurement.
{"property": "cleavage with guests", "host": "Mo", "host_structure": "bcc", "plane": "(1 0 0)", "guest": "V on Mo sites", "coverage": "2.52 per nm², which is 1 in 4 of the plane's own cells", "series": ["The cleavage of bcc Mo on (1 0 0), with guests on Mo sites, 1 in 4 cells", "The cleavage of bcc Mo on (1 0 0), with V on Mo sites"], "definition": "The guests lie in an ordered sheet at the cut. The work of separation is the energy to part the crystal at a cut, per unit area, and so is the sum of the two new faces' energies. The rigid one moves the two sides apart with no atom relaxed, and the traction is its slope with the opening. The relaxed work's change for each guest is the guest's energy on the new face less that in the crystal, which is the segregation energy in Rice and Wang's theory of embrittlement. A negative one weakens the crystal. The number of guests is fixed, as in a fast fracture, and every cell is neutral. The relaxed work takes them from their lowest form in the crystal to their lowest on a face, and the rigid one parts the crystal as it has relaxed around them. The rigid values are those of one cut. The cut one layer further along, or one that leaves the guests on the other half, can be weaker. Other defects of the same atoms in the crystal, such as an interstitial guest beside a vacancy, weren't searched, and may be lower. The z axis is the plane's normal, so a slab's upper face is (1 0 0).", "method": "r²SCAN in VASP 6.6.1 (a patched build), on 40 sites that are 15.8 Å thick, in a cell of 6.30 × 6.30 Å, with about 12.5 Å of vacuum once they're apart. The learned potential PET-MAD ranked the plane's cuts, of which r²SCAN's lowest was taken, and searched the clean faces for a reconstruction in this cell. It then relaxed the guest from the faces' outermost Mo sites, and from each sort of Mo site in the crystal, in 22 relaxations. r²SCAN relaxed the lowest forms, and every value and structure here is DFT's. In the crystal the plane's lattice and the cell's lean were held, and its height relaxed on the coarser mesh, so the traction at no opening isn't quite zero. The guest started from 6 and 2 μB, which VASP spreads over all its valence electrons, so that its d shell gets under half. In the guest's relaxations, the host's own atoms were given moments only on a face whose clean form has some. Proposed forms in which a layer peels off, or a whole dense plane of a clean face slides onto other sites, were left out, since in a metastable crystal they begin another phase. The slab's middle, with 8 of its atoms, was held as in the crystal. The rest was relaxed on 18 k-points, and the energy is on 49 k-points, with Methfessel–Paxton smearing of 0.16 eV and, where its faces differ, a dipole correction. A relaxation had that only if the slab has a gap and its two vacuum levels differ by over 1 eV. The closed cell has the same points in the plane, and its cut was opened by lengthening its third vector, with fewer points along that as it opens, which can move the curve's tail by up to 3% of the work. All values are from plane waves to 600 eV and the PAW datasets Mo_sv_GW and V_sv_GW. Stresses were corrected for the basis's Pulay stress. Moments, parallel on each face, were tried on any d elements among the atoms that lose bonds. A magnetic state is given if it's over 4 meV lower, so where moments are just setting in, a traction can be too high by a few per cent of the peak. PBEsol, RPBE and r²SCAN+rVV10 repeated the key energies, and the traction at r²SCAN's peak, as single points on its structures, strained to their own lattices, but for r²SCAN+rVV10, which is on r²SCAN's. The other functionals had the starting moments of r²SCAN's magnetic states, and tried no others. Bader's charges are from critic2. Neighbours are listed out to 3.33 Å, or to 1.22 times the nearest one's distance if that is more, and gaps are those on the k-mesh. There is no spin–orbit coupling, zero-point motion or temperature.", "known_errors": "On the cases calculated so far, the main method missed its check against published measurements, most of them taken from abstracts or at second hand: against solutes' measured enthalpies of segregation to elements' surfaces, the sign was right in 63 of 69. The size was off by 85% (0.33 eV) at the median of 30, and typically 1.7 times the measured one, and the order was right in 87% of the pairs whose measurements differ by over 30%. In a few tests, a finer k-mesh, a thicker slab or single points in a second code, our DFT code, moved a guest's change in the relaxed work by about 0.01 eV, or under 1% of its cell's work. A harder search of 9 random cases moved none by over 0.01 eV. Those forms are included, but a face, or a guest on a site, may have a lower one too. The changes in the rigid work and the traction depend far more on the guest's form, and on how it lies to the cut: with N in AlN, two equally low forms give the first as 0.0 and −1.0 eV. ", "doubts": ["Some of these results are doubtful; see the notes after them."], "change_in_the_relaxed_work_eV_per_guest": {"r2SCAN": 0.01, "PBEsol": 0.27, "RPBE": 0.21, "r2SCAN+rVV10": -0.01}, "agreement_on_that_change": "A method is within 0.03 eV of zero, so the sign is unsure. The methods span 0.28 eV, or 224% of their mean size.", "change_in_the_relaxed_work_percent": {"r2SCAN": 0.1, "PBEsol": 1.5, "RPBE": 1.4, "r2SCAN+rVV10": -0.1}, "change_in_the_rigid_work_eV_per_guest": {"r2SCAN": -0.44, "PBEsol": 0.04, "RPBE": -0.09, "r2SCAN+rVV10": -0.46}, "change_in_the_peak_traction_percent": {"r2SCAN": 0.8, "PBEsol": 2.9, "RPBE": 3.0, "r2SCAN+rVV10": 0.8}, "agreement_on_the_traction's_change": "A method is within 1.5 percentage points of zero, so the sign is unsure. The methods span 2.2 percentage points, or 117% of their mean size.", "relaxed_work_of_separation_J_per_m2": {"with_guests": {"r2SCAN": 6.81, "PBEsol": 7.19, "RPBE": 6.04, "r2SCAN+rVV10": 7.48}, "clean": {"r2SCAN": 6.81, "PBEsol": 7.08, "RPBE": 5.96, "r2SCAN+rVV10": 7.48}}, "peak_traction_GPa": {"with_guests": {"r2SCAN": 43.2, "PBEsol": 43.4, "RPBE": 38.3, "r2SCAN+rVV10": 45.0}, "clean": {"r2SCAN": 42.9, "PBEsol": 42.2, "RPBE": 37.1, "r2SCAN+rVV10": 44.6}}, "cut": {"bonds_broken_in_the_cell": "16 Mo–Mo of 2.73 Å, 8 Mo–Mo of 3.15 Å", "outermost_atoms": "4 Mo on both faces", "gap_between_its_atomic_planes_ang": 1.58}, "perfect_crystal_r2SCAN": {"space_group": "Im-3m (229)", "conventional_cell_to_which_the_indices_refer": {"a_ang": 3.151}, "atoms": [{"element": "Mo", "neighbours_ang": "8 Mo at 2.729, 6 Mo at 3.151", "bader_charge_e": 0.0}]}, "guest_in_the_crystal_r2SCAN": {"distance_from_the_cut's_middle_ang": 0.78, "neighbours_ang": "8 Mo at 2.712, 2 Mo at 3.129, 4 Mo at 3.151", "bader_charge_e": 0.69, "expansion_along_the_normal_ang": -0.03, "starts_on_the_coarser_mesh": [{"start": "one of the search's, from 6 μB on the guest", "ended": "as the one given"}, {"start": "one of the search's, from 2 μB on the guest", "energy_eV": 0.0}], "structure": {"cell_ang": [[6.303, 0.0, 0.0], [0.0, 6.303, 0.0], [0.0, 0.0, 15.726]], "atoms_ang": ["Mo 1.583 -1.583 0.774", "Mo 3.151 -3.151 2.342", "Mo 4.727 -4.727 3.925", "Mo 6.303 -6.303 5.499", "Mo 7.878 -7.878 7.077", "Mo 9.454 -9.454 8.653", "Mo 11.030 -11.030 10.228", "Mo 12.606 -12.606 11.808", "Mo 14.188 -14.188 13.379", "Mo 1.583 1.583 0.774", "Mo 3.151 0.000 2.351", "Mo 4.727 -1.576 3.925", "Mo 6.303 -3.151 5.501", "Mo 7.878 -4.727 7.077", "Mo 9.454 -6.303 8.653", "Mo 11.030 -7.879 10.228", "Mo 12.606 -9.454 11.803", "Mo 14.188 -11.023 13.379", "Mo 15.757 -12.606 14.940", "Mo 4.720 -1.583 0.774", "Mo 6.303 -3.151 2.351", "Mo 7.879 -4.727 3.925", "Mo 9.454 -6.303 5.501", "Mo 11.030 -7.878 7.077", "Mo 12.606 -9.454 8.653", "Mo 14.181 -11.030 10.228", "Mo 15.757 -12.606 11.803", "Mo 17.325 -14.188 13.379", "Mo 18.908 -15.757 14.940", "Mo 4.720 1.583 0.774", "Mo 6.303 0.000 2.345", "Mo 7.879 -1.576 3.925", "Mo 9.454 -3.151 5.500", "Mo 11.030 -4.727 7.077", "Mo 12.606 -6.303 8.655", "Mo 14.181 -7.879 10.228", "Mo 15.757 -9.454 11.811", "Mo 17.325 -11.023 13.379", "Mo 18.908 -12.606 14.940", "V 15.757 -15.757 14.940"]}}, "guest_on_a_face_r2SCAN": {"face": "upper", "height_over_the_host's_outermost_atom_ang": 0.05, "neighbours_ang": "1 Mo at 2.651, 2 Mo at 2.677, 1 Mo at 2.695, 3 Mo at 3.064, 2 Mo at 3.245", "bader_charge_e": 0.54, "moment_muB": 1.97, "work_function_eV": {"upper_face": 3.68, "lower_face": 3.99}, "moment_muB_per_cell": 3.26, "starts_on_the_coarser_mesh": [{"start": "one of the search's, from 6 μB on the guest", "ended": "as the one given"}, {"start": "one of the search's, from 2 μB on the guest", "energy_eV": 0.0}], "structure": {"cell_ang": [[6.303, 0.0, 0.0], [0.0, 6.303, 0.0], [0.0, 0.0, 26.7]], "atoms_ang": ["Mo 1.751 -1.403 6.364", "Mo 3.140 -3.164 7.798", "Mo 4.730 -4.727 9.407", "Mo 6.303 -6.304 10.967", "Mo 7.879 -7.879 12.553", "Mo 9.455 -9.455 14.128", "Mo 11.033 -11.033 15.717", "Mo 12.605 -12.607 17.283", "Mo 14.177 -14.169 18.896", "Mo 1.398 1.397 6.364", "Mo 3.161 0.009 7.797", "Mo 4.724 -1.580 9.407", "Mo 6.301 -3.151 10.961", "Mo 7.879 -4.728 12.553", "Mo 9.455 -6.303 14.128", "Mo 11.030 -7.880 15.707", "Mo 12.611 -9.452 17.257", "Mo 14.184 -11.028 18.903", "Mo 15.800 -12.485 20.265", "Mo 4.552 -1.752 6.365", "Mo 6.313 -3.143 7.797", "Mo 7.875 -4.732 9.406", "Mo 9.455 -6.305 10.961", "Mo 11.030 -7.879 12.553", "Mo 12.606 -9.455 14.128", "Mo 14.186 -11.026 15.720", "Mo 15.761 -12.601 17.257", "Mo 17.331 -14.184 18.859", "Mo 19.030 -15.715 20.265", "Mo 4.901 1.750 6.364", "Mo 6.292 -0.012 7.798", "Mo 7.880 -1.574 9.407", "Mo 9.452 -3.155 10.962", "Mo 11.030 -4.728 12.553", "Mo 12.606 -6.303 14.128", "Mo 14.179 -7.877 15.717", "Mo 15.756 -9.456 17.291", "Mo 17.346 -11.035 18.896", "Mo 18.739 -12.776 20.309", "V 15.786 -15.729 20.361"]}}, "clean_slab_r2SCAN": {"work_function_eV": 3.97, "largest_move_from_the_crystal's_sites_ang": 0.27, "gain_over_the_plane's_own_cell_by_reconstructing_J_per_m2": 0.15}, "rigid_opening_with_guests_r2SCAN": {"columns": ["opening_ang", "energy_J_per_m2", "traction_GPa", "largest_moment_muB"], "rows": ["0 | 0.0 | -0.32 | –", "0.25 | 0.449 | 32.1 | –", "0.45 | 1.21 | 41.8 | 0.7", "0.59 | 1.81 | 43.2 | 1.08", "0.65 | 2.068 | 43.0 | 1.19", "0.9 | 3.109 | 39.6 | 1.5", "1.4 | 4.766 | 27.0 | 1.82", "2.2 | 6.261 | 11.7 | 1.96", "apart | 7.396 | – | 2.01"]}, "rigid_opening_clean_r2SCAN": {"columns": ["opening_ang", "energy_J_per_m2", "traction_GPa", "largest_moment_muB"], "rows": ["0 | 0.0 | -0.46 | –", "0.25 | 0.418 | 31.0 | –", "0.45 | 1.153 | 40.9 | –", "0.65 | 2.0 | 42.9 | –", "0.9 | 3.052 | 40.6 | –", "1.4 | 4.792 | 29.3 | –", "2.2 | 6.391 | 12.4 | 0.62", "apart | 7.573 | – | 0.74"]}, "notes_on_the_results": {"doubts": ["From either of two starts, a single point for PBEsol's value kept under half the moments of the state that it repeats, so it may be another magnetic state's.", "From either of two starts, a single point for RPBE's value kept under half the moments of the state that it repeats, so it may be another magnetic state's.", "r²SCAN gave the host's atoms at the faces moments of up to 1.07 μB, though the crystal isn't a magnet. It tends to overstate metals' magnetism."]}, "run_times": ["r²SCAN relaxation of the crystal, in VASP (1 atoms): 178 s on 16 vCPUs (AMD EPYC).", "a search of cuts and their faces on the learned potential PET-MAD (10 atoms): 68 s on 16 vCPUs (Intel Xeon).", "r²SCAN relaxation of a slab, in VASP (10 atoms): 504 s on 16 vCPUs (AMD EPYC).", "r²SCAN trial of moments, in VASP (10 atoms): 2,384 s on 16 vCPUs (AMD EPYC).", "r²SCAN relaxation of a slab, from a shake, in VASP (10 atoms): 1,091 s on 16 vCPUs (AMD EPYC).", "a search of faces in a wider cell on the learned potential PET-MAD (40 atoms): 252 s on 16 vCPUs (Intel Xeon).", "r²SCAN relaxation of a slab, in VASP, 4 runs (40 atoms): 1,081 to 22,846 s each on 32 vCPUs (AMD EPYC, Intel Xeon).", "r²SCAN trial of moments, in VASP, 5 runs (40 atoms): 3,415 to 6,300 s each on 32 vCPUs (AMD EPYC).", "r²SCAN relaxation of a slab, from a shake, in VASP (40 atoms): 6,433 s on 32 vCPUs (AMD EPYC).", "a search of a guest's sites on the learned potential PET-MAD (40 atoms): 71 s on 16 vCPUs (AMD EPYC).", "r²SCAN single point of the closed cell, in VASP, 3 runs (40 atoms): 1,000 to 1,833 s each on 32 vCPUs (AMD EPYC).", "r²SCAN single point of a slab, in VASP, 4 runs (40 atoms): 3,921 to 7,006 s each on 32 vCPUs (AMD EPYC, Intel Xeon).", "r²SCAN single point of a partly opened cut, in VASP, 13 runs (40 atoms): 1,356 to 7,923 s each on 32 vCPUs (AMD EPYC).", "PBEsol relaxation of the crystal, in VASP (1 atoms): 78 s on 16 vCPUs (AMD EPYC).", "PBEsol single point of the closed cell, in VASP, 2 runs (40 atoms): 855 to 1,034 s each on 32 vCPUs (Intel Xeon).", "PBEsol single point of a slab, in VASP, 6 runs (40 atoms): 1,994 to 6,051 s each on 32 vCPUs (AMD EPYC).", "PBEsol single point of a partly opened cut, in VASP, 3 runs (40 atoms): 907 to 4,008 s each on 32 vCPUs (AMD EPYC, Intel Xeon).", "RPBE relaxation of the crystal, in VASP (1 atoms): 36 s on 16 vCPUs (AMD EPYC).", "RPBE single point of the closed cell, in VASP, 2 runs (40 atoms): 942 to 1,409 s each on 32 vCPUs (Intel Xeon).", "RPBE single point of a slab, in VASP, 6 runs (40 atoms): 1,734 to 12,006 s each on 32 vCPUs (AMD EPYC, Intel Xeon).", "RPBE single point of a partly opened cut, in VASP, 3 runs (40 atoms): 847 to 5,882 s each on 32 vCPUs (AMD EPYC, Intel Xeon).", "r²SCAN+rVV10 single point of the closed cell, in VASP, 2 runs (40 atoms): 1,171 to 1,224 s each on 32 vCPUs (AMD EPYC).", "r²SCAN+rVV10 single point of a slab, in VASP, 4 runs (40 atoms): 1,966 to 15,077 s each on 32 vCPUs (AMD EPYC, Intel Xeon).", "r²SCAN+rVV10 single point of a partly opened cut, in VASP, 2 runs (40 atoms): 1,623 to 6,759 s each on 32 vCPUs (AMD EPYC).", "r²SCAN relaxation of the crystal with its guest, in VASP, 2 runs (40 atoms): 5,198 to 6,771 s each on 32 vCPUs (AMD EPYC)."]}